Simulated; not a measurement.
{"material": "Fm-3m LaH₂(110) on P6₃mc ZnO(11-20)", "family": "metals on semiconductors and insulators", "design": {"substrate": "ZnO", "film": "LaH2", "fit": 1}, "method": "One abrupt interface between two stoichiometric slabs in vacuum, at 0 K, with the film strained to the substrate. Indices are on the axes of each space group's standard setting. Each crystal was relaxed beforehand in r²SCAN+rVV10 in VASP. The learned potential PET-MAD ranked its faces and endings, and with D3 chose the arrangement, and but for magnetic metals and some other magnets set the film's thinning and inner displacements and each slab's far face, which DFT holds as they are. r²SCAN+rVV10 in our DFT code (PAW, 480 eV, dipole correction) relaxed up to 6 Å on each side of the interface, and the same atoms of each slab alone, for up to three pairs of endings. The values are those of the pair with the highest work of separation less the cost of its two cuts, which is the potential's less what the bare slabs gain in DFT. Band edges are those of the unstrained bulk crystals in HSE06, plus any spin–orbit shift from r²SCAN in VASP, lined up by the atoms' potentials in each slab's middle, and followed to the interface along any field there.", "check_against_measurements": {"summary": "The barriers were compared with published measurements on 249 pairs, whatever face was measured and with a pair's two barriers related by its measured gap, and were 0.45 eV off for electrons and 0.53 for holes (root mean square), with the largest misses on wide gaps. Their differences between two substrates under one metal beat predicting none, though for electrons only narrowly without the gaps of over 5 eV, but those between two metals on one substrate didn't: they were 0.44 eV off against 0.38, though 70% of those measured at 0.2 eV or more had the right sign. The works were compared with those of 62 pairs, mostly from liquid drops on ceramics or glass and then raised by 28% (the median by which the solid metals' calculated surface energies exceed their liquids' measured surface tensions), and were 0.76 J/m² too high on average, most of all on nitrides, SiC and diamond, and their differences were worse than predicting none (1.04 against 0.54 J/m²). The dipole is unchecked. Where two metals' barriers were calculated to differ by 0.65 eV or more, the measured difference was typically a third of that, so a ranking of metals is the calculation's, and may not hold in real contacts. The 25 electron barriers that were calculated at 0.6 eV or less, with 1.5 eV or more for holes, were 0.5 eV too low on average. About a fifth of the library was added after this comparison: most of its magnets, ordered alloys and semimetals, every crystal of over 24 atoms, and those with Pr, Nd or a noble gas. Eleven electron barriers with those metals, seven of them Cr's, were then 0.77 eV off, or 0.43 without Cr on BN, which was 2.2 eV too low. Three more were stopped unfinished.", "properties": {"electron barrier": {"bar": "missed, with an error in a change of substrate of 0.63 eV, against a bar of 0.40 and 1.31 for predicting no change", "least_change_taken_as_resolved": "0.65 eV"}, "hole barrier": {"bar": "missed, with an error in a change of substrate of 0.80 eV, against a bar of 0.40 and 1.71 for predicting no change", "least_change_taken_as_resolved": "0.8 eV"}}, "failed": {"a barrier's change between two metals on one substrate": "an error of 0.44 eV, against a bar of 0.40 and 0.38 for predicting no change", "work of separation": "an error in a change of 1.04 J/m², against a bar of 0.45 and 0.54 for predicting no change"}}, "known_limit": "Against measurements of liquid metals on crystals with a gap, this method's works of separation did worse than predicting no change. They are those of ideal, clean faces, and can be many times the measured ones, above all on diamond, SiC and nitrides.", "warnings": ["Nothing tests how far the two crystals would react in time, or whether this interface could be grown. Other faces, endings or oxygen contents can give very different values."], "caution": "Some of these results are doubtful; see the notes after them.", "substrate": {"formula": "ZnO", "space_group": "P6_3mc", "lattice_lengths_A": [3.232, 3.232, 5.202], "face": "(11-20)", "cells_in_the_ending": 1, "outer_planes_before_relaxing": "Zn₂O₂, Zn₂O₂ at 1.6 Å", "on_the_relaxed_bare_face": "each element's outermost atom lies at a depth of 0.0 Å for O and 0.2 Å for Zn", "hse06_gap_eV": 2.52, "r2scan_rvv10_gap_without_spin_orbit_coupling_eV": 1.19, "spin_orbit_coupling_included": true, "bare_ionisation_energy_eV": 7.15, "bare_electron_affinity_eV": 4.62}, "film": {"formula": "LaH2", "space_group": "Fm-3m", "lattice_lengths_A": [5.651, 5.651, 5.651], "face": "(110)", "cells_in_the_ending": 1, "outer_planes_before_relaxing": "LaH₂, LaH₂ at 2.0 Å", "on_the_relaxed_bare_face": "each element's outermost atom lies at a depth of 0.0 Å for H and 0.2 Å for La", "note": "The lattice lengths are the unstrained crystal's, and the bare levels the strained film's.", "bare_work_function_eV": 1.68}, "fit": "4 cells of LaH₂(110) on 3 of ZnO(11-20), with [001] along [1-100], in 87.4 Å² and 240 atoms; the film is strained by −0.9% and −2.4% in the plane and +0.6% along its normal", "values": {"electron_barrier_eV": -0.5, "hole_barrier_eV": 3.02, "work_of_separation_J_per_m2": 1.88, "shortest_distance_across_A": 1.71, "interface_dipole_eV": -2.44}, "standard_errors": {"electron_barrier_eV": 0.5, "hole_barrier_eV": 0.5, "interface_dipole_eV": 0.5}, "definitions": {"electron_barrier_eV": "The substrate's conduction edge less the Fermi level.", "hole_barrier_eV": "The Fermi level less the substrate's valence edge.", "work_of_separation_J_per_m2": "The energy to part the interface into two relaxed slabs, with the film still strained.", "shortest_distance_across_A": "The shortest distance between an atom of the substrate and one of the film.", "interface_dipole_eV": "How far joining raises the film's levels against the substrate's, from where a common vacuum level puts them.", "standard_errors": "Rough allowances for tied endings, a field in a slab, charge in r²SCAN's bands or a semimetal's gap on the k-mesh. They aren't statistical, and leave out the method's own error."}, "search": ["the learned potential PET-MAD, with D3's dispersion, relaxed 32 placings, and has a work of separation of 2.03 J/m² for this one", "ZnO ends, before relaxing and in one cell of its face, in Zn₂O₂, Zn₂O₂ at 1.6 Å", "LaH₂ ends, before relaxing and in one cell of its face, in LaH₂, LaH₂ at 2.0 Å"], "other_endings": [], "bonding": "shortest distance across 1.71 Å (H–Zn, the film's atom first); contacts within 1.17 times their covalent radii and 0.7 Å of both atoms' shortest: H–Zn 4.6 per nm² at 1.71–1.74 Å, La–O 6.9 per nm² at 2.30–2.45 Å, La–Zn 2.3 per nm² at 2.79–2.81 Å", "structure": {"cell_A": [[0.0, 5.598, 0.0], [-15.606, 0.0, 0.0], [0.0, 0.0, 46.08]], "symbols": "Zn Zn O O Zn Zn O O Zn Zn O O Zn Zn O O Zn Zn O O Zn Zn O O Zn Zn O O Zn Zn O O Zn Zn O O Zn Zn O O Zn Zn O O Zn Zn O O Zn Zn O O Zn Zn O O Zn Zn O O Zn Zn O O Zn Zn O O Zn Zn O O Zn Zn O O Zn Zn O O Zn Zn O O Zn Zn O O Zn Zn O O Zn Zn O O Zn Zn O O Zn Zn O O Zn Zn O O Zn Zn O O Zn Zn O O Zn Zn O O Zn Zn O O Zn Zn O O Zn Zn O O Zn Zn O O Zn Zn O O Zn Zn O O Zn Zn O O Zn Zn O O Zn Zn O O Zn Zn O O Zn Zn O O Zn Zn O O La H H La H H La H H La H H La H H La H H La H H La H H La H H La H H La H H La H H La H H La H H La H H La H H La H H La H H La H H La H H La H H La H H La H H La H H", "substrate_atoms": 168, "positions_from_the_learned_potential_A": [[-10.54, 0.71, 7.03], [-7.94, 4.9, 7.03], [-7.16, 0.98, 6.79], [-9.76, 4.63, 6.79], [-10.4, 3.69, 8.36], [-7.8, 1.91, 8.36], [-7.17, 3.76, 8.41], [-9.77, 1.84, 8.41], [-10.41, 0.92, 10.04], [-7.81, 4.68, 10.04], [-7.19, 0.95, 10.0], [-9.79, 4.65, 10.01], [-10.4, 3.73, 11.63], [-7.8, 1.87, 11.63], [-7.18, 3.73, 11.63], [-9.78, 1.87, 11.63], [-10.4, 0.93, 13.24], [-7.8, 4.66, 13.24], [-7.18, 0.93, 13.24], [-9.78, 4.66, 13.24], [-10.4, 3.73, 14.86], [-7.8, 1.87, 14.86], [-7.18, 3.73, 14.86], [-9.78, 1.87, 14.86], [-10.4, 0.93, 16.48], [-7.8, 4.66, 16.48], [-7.18, 0.93, 16.48], [-9.78, 4.66, 16.48], [-10.4, 3.73, 18.09], [-7.8, 1.87, 18.09], [-7.18, 3.73, 18.09], [-9.78, 1.87, 18.09], [-10.4, 0.93, 19.71], [-7.8, 4.66, 19.71], [-7.18, 0.93, 19.71], [-9.78, 4.66, 19.71], [-10.4, 3.73, 21.32], [-7.8, 1.87, 21.32], [-7.18, 3.73, 21.32], [-9.78, 1.87, 21.32], [-10.42, 0.89, 22.86], [-7.83, 4.65, 22.91], [-7.18, 0.91, 22.96], [-9.81, 4.63, 23.0], [-10.41, 3.66, 24.59], [-7.82, 1.84, 24.55], [-7.24, 3.72, 24.58], [-9.78, 1.81, 24.49], [-10.49, 0.75, 25.92], [-7.88, 4.67, 26.16], [-7.21, 0.94, 26.28], [-9.85, 4.53, 26.34], [-10.39, 3.51, 28.1], [-7.97, 2.13, 27.65], [-6.97, 3.79, 27.73], [-9.89, 1.75, 27.46], [-5.34, 0.71, 7.03], [-2.74, 4.9, 7.03], [-1.96, 0.98, 6.79], [-4.56, 4.63, 6.79], [-5.2, 3.69, 8.36], [-2.6, 1.91, 8.36], [-1.97, 3.76, 8.41], [-4.57, 1.84, 8.41], [-5.21, 0.92, 10.04], [-2.61, 4.68, 10.04], [-1.98, 0.95, 10.0], [-4.58, 4.65, 10.01], [-5.2, 3.73, 11.63], [-2.6, 1.87, 11.63], [-1.97, 3.73, 11.63], [-4.57, 1.87, 11.63], [-5.2, 0.93, 13.24], [-2.6, 4.66, 13.24], [-1.97, 0.93, 13.24], [-4.57, 4.66, 13.24], [-5.2, 3.73, 14.86], [-2.6, 1.87, 14.86], [-1.97, 3.73, 14.86], [-4.57, 1.87, 14.86], [-5.2, 0.93, 16.48], [-2.6, 4.66, 16.48], [-1.97, 0.93, 16.48], [-4.57, 4.66, 16.48], [-5.2, 3.73, 18.09], [-2.6, 1.87, 18.09], [-1.97, 3.73, 18.09], [-4.57, 1.87, 18.09], [-5.2, 0.93, 19.71], [-2.6, 4.66, 19.71], [-1.97, 0.93, 19.71], [-4.57, 4.66, 19.71], [-5.2, 3.73, 21.32], [-2.6, 1.87, 21.32], [-1.97, 3.73, 21.32], [-4.57, 1.87, 21.32], [-5.21, 0.93, 22.9], [-2.62, 4.71, 22.86], [-2.0, 0.97, 23.0], [-4.59, 4.67, 22.95], [-5.28, 3.67, 24.46], [-2.61, 1.94, 24.59], [-1.98, 3.78, 24.48], [-4.6, 1.83, 24.59], [-5.22, 0.82, 26.1], [-2.68, 4.85, 25.91], [-2.05, 1.08, 26.33], [-4.62, 4.55, 26.12], [-5.03, 3.31, 27.55], [-2.54, 2.08, 28.11], [-2.09, 3.86, 27.45], [-4.69, 1.45, 27.96], [-0.14, 0.71, 7.03], [-13.14, 4.9, 7.03], [-12.36, 0.98, 6.79], [-14.96, 4.63, 6.79], [-0.0, 3.69, 8.36], [-13.0, 1.91, 8.36], [-12.37, 3.76, 8.41], [-14.97, 1.84, 8.41], [-0.01, 0.92, 10.04], [-13.01, 4.68, 10.04], [-12.39, 0.95, 10.0], [-14.99, 4.65, 10.01], [-15.6, 3.73, 11.63], [-13.0, 1.87, 11.63], [-12.38, 3.73, 11.63], [-14.98, 1.87, 11.63], [-15.6, 0.93, 13.24], [-13.0, 4.66, 13.24], [-12.38, 0.93, 13.24], [-14.98, 4.66, 13.24], [-15.6, 3.73, 14.86], [-13.0, 1.87, 14.86], [-12.38, 3.73, 14.86], [-14.98, 1.87, 14.86], [-15.6, 0.93, 16.48], [-13.0, 4.66, 16.48], [-12.38, 0.93, 16.48], [-14.98, 4.66, 16.48], [-15.6, 3.73, 18.09], [-13.0, 1.87, 18.09], [-12.38, 3.73, 18.09], [-14.98, 1.87, 18.09], [-15.6, 0.93, 19.71], [-13.0, 4.66, 19.71], [-12.38, 0.93, 19.71], [-14.98, 4.66, 19.71], [-15.6, 3.73, 21.32], [-13.0, 1.87, 21.32], [-12.38, 3.73, 21.32], [-14.98, 1.87, 21.32], [-0.03, 0.94, 22.9], [-13.01, 4.67, 22.9], [-12.39, 0.94, 22.95], [-14.98, 4.69, 22.96], [-0.02, 3.75, 24.52], [-13.07, 1.92, 24.46], [-12.4, 3.77, 24.58], [-15.04, 1.87, 24.57], [-0.07, 0.92, 26.14], [-13.03, 4.77, 26.1], [-12.43, 1.04, 26.12], [-15.02, 4.66, 26.25], [-0.16, 3.47, 27.62], [-12.87, 2.25, 27.56], [-12.55, 4.14, 27.95], [-14.81, 1.77, 27.77], [-0.39, 2.79, 39.05], [-14.05, 4.13, 39.29], [-14.05, 1.45, 39.29], [-14.05, 5.59, 37.27], [-0.4, 1.4, 37.23], [-0.4, 4.18, 37.23], [-0.39, 2.79, 35.22], [-14.05, 4.22, 35.22], [-14.05, 1.35, 35.22], [-14.04, 5.59, 33.21], [-0.41, 1.36, 33.23], [-0.38, 4.1, 33.15], [-0.45, 2.6, 31.19], [-14.18, 4.15, 31.18], [-13.97, 1.44, 31.14], [-14.05, 5.58, 29.19], [-0.42, 0.38, 30.43], [-0.21, 4.04, 29.24], [-4.29, 2.79, 39.05], [-2.34, 4.13, 39.29], [-2.34, 1.45, 39.29], [-2.34, 5.59, 37.27], [-4.3, 1.4, 37.23], [-4.3, 4.18, 37.23], [-4.29, 2.79, 35.22], [-2.35, 4.22, 35.22], [-2.34, 1.35, 35.22], [-2.35, 5.53, 33.28], [-4.28, 1.39, 33.21], [-4.32, 4.07, 33.13], [-4.28, 2.61, 31.14], [-2.36, 4.02, 31.4], [-2.37, 1.26, 31.32], [-2.39, 5.15, 29.36], [-4.35, 0.25, 30.65], [-4.49, 3.99, 29.08], [-8.19, 2.79, 39.05], [-6.25, 4.13, 39.29], [-6.24, 1.45, 39.29], [-6.25, 5.59, 37.27], [-8.2, 1.4, 37.23], [-8.2, 4.18, 37.23], [-8.19, 2.79, 35.22], [-6.25, 4.22, 35.22], [-6.25, 1.35, 35.22], [-6.24, 5.59, 33.21], [-8.18, 1.46, 33.18], [-8.21, 4.23, 33.25], [-8.25, 2.98, 31.22], [-6.18, 4.17, 31.14], [-6.38, 1.42, 31.18], [-6.23, 5.59, 29.16], [-8.01, 1.54, 29.27], [-8.26, 4.95, 30.01], [-12.09, 2.79, 39.05], [-10.15, 4.13, 39.29], [-10.14, 1.45, 39.29], [-10.15, 5.59, 37.27], [-12.1, 1.4, 37.23], [-12.1, 4.18, 37.23], [-12.1, 2.79, 35.22], [-10.15, 4.22, 35.22], [-10.15, 1.35, 35.22], [-10.16, 0.06, 33.28], [-12.14, 1.5, 33.13], [-12.09, 4.2, 33.21], [-12.07, 2.99, 31.15], [-10.15, 4.36, 31.31], [-10.16, 1.55, 31.4], [-10.18, 0.45, 29.35], [-12.31, 1.59, 29.09], [-12.16, 5.34, 30.65]], "relaxed_positions_A": [[-10.54, 0.71, 7.03], [-7.94, 4.9, 7.03], [-7.16, 0.98, 6.79], [-9.76, 4.63, 6.79], [-10.4, 3.69, 8.36], [-7.8, 1.91, 8.36], [-7.17, 3.76, 8.41], [-9.77, 1.84, 8.41], [-10.41, 0.92, 10.04], [-7.81, 4.68, 10.04], [-7.19, 0.95, 10.0], [-9.79, 4.65, 10.01], [-10.4, 3.73, 11.63], [-7.8, 1.87, 11.63], [-7.18, 3.73, 11.63], [-9.78, 1.87, 11.63], [-10.4, 0.93, 13.24], [-7.8, 4.66, 13.24], [-7.18, 0.93, 13.24], [-9.78, 4.66, 13.24], [-10.4, 3.73, 14.86], [-7.8, 1.87, 14.86], [-7.18, 3.73, 14.86], [-9.78, 1.87, 14.86], [-10.4, 0.93, 16.48], [-7.8, 4.66, 16.48], [-7.18, 0.93, 16.48], [-9.78, 4.66, 16.48], [-10.4, 3.73, 18.09], [-7.8, 1.87, 18.09], [-7.18, 3.73, 18.09], [-9.78, 1.87, 18.09], [-10.4, 0.93, 19.71], [-7.8, 4.66, 19.71], [-7.18, 0.93, 19.71], [-9.78, 4.66, 19.71], [-10.4, 3.73, 21.32], [-7.8, 1.87, 21.32], [-7.18, 3.73, 21.32], [-9.78, 1.87, 21.32], [-10.41, 0.89, 22.87], [-7.83, 4.65, 22.92], [-7.17, 0.92, 22.97], [-9.8, 4.62, 23.0], [-10.39, 3.65, 24.61], [-7.79, 1.83, 24.58], [-7.23, 3.72, 24.58], [-9.75, 1.81, 24.48], [-10.48, 0.72, 25.89], [-7.87, 4.67, 26.17], [-7.17, 0.93, 26.32], [-9.83, 4.5, 26.36], [-10.34, 3.41, 28.13], [-7.97, 2.16, 27.66], [-6.93, 3.78, 27.71], [-9.84, 1.68, 27.44], [-5.34, 0.71, 7.03], [-2.74, 4.9, 7.03], [-1.96, 0.98, 6.79], [-4.56, 4.63, 6.79], [-5.2, 3.69, 8.36], [-2.6, 1.91, 8.36], [-1.97, 3.76, 8.41], [-4.57, 1.84, 8.41], [-5.21, 0.92, 10.04], [-2.61, 4.68, 10.04], [-1.98, 0.95, 10.0], [-4.58, 4.65, 10.01], [-5.2, 3.73, 11.63], [-2.6, 1.87, 11.63], [-1.97, 3.73, 11.63], [-4.57, 1.87, 11.63], [-5.2, 0.93, 13.24], [-2.6, 4.66, 13.24], [-1.97, 0.93, 13.24], [-4.57, 4.66, 13.24], [-5.2, 3.73, 14.86], [-2.6, 1.87, 14.86], [-1.97, 3.73, 14.86], [-4.57, 1.87, 14.86], [-5.2, 0.93, 16.48], [-2.6, 4.66, 16.48], [-1.97, 0.93, 16.48], [-4.57, 4.66, 16.48], [-5.2, 3.73, 18.09], [-2.6, 1.87, 18.09], [-1.97, 3.73, 18.09], [-4.57, 1.87, 18.09], [-5.2, 0.93, 19.71], [-2.6, 4.66, 19.71], [-1.97, 0.93, 19.71], [-4.57, 4.66, 19.71], [-5.2, 3.73, 21.32], [-2.6, 1.87, 21.32], [-1.97, 3.73, 21.32], [-4.57, 1.87, 21.32], [-5.2, 0.92, 22.92], [-2.62, 4.71, 22.86], [-2.0, 0.97, 22.99], [-4.59, 4.65, 22.95], [-5.27, 3.67, 24.48], [-2.6, 1.95, 24.6], [-1.95, 3.79, 24.46], [-4.59, 1.82, 24.61], [-5.19, 0.8, 26.14], [-2.67, 4.88, 25.88], [-2.02, 1.09, 26.32], [-4.59, 4.52, 26.14], [-5.02, 3.25, 27.56], [-2.48, 2.16, 28.1], [-2.05, 3.93, 27.44], [-4.63, 1.38, 28.01], [-0.14, 0.71, 7.03], [-13.14, 4.9, 7.03], [-12.36, 0.98, 6.79], [-14.96, 4.63, 6.79], [-0.0, 3.69, 8.36], [-13.0, 1.91, 8.36], [-12.37, 3.76, 8.41], [-14.97, 1.84, 8.41], [-0.01, 0.92, 10.04], [-13.01, 4.68, 10.04], [-12.39, 0.95, 10.0], [-14.99, 4.65, 10.01], [-15.6, 3.73, 11.63], [-13.0, 1.87, 11.63], [-12.38, 3.73, 11.63], [-14.98, 1.87, 11.63], [-15.6, 0.93, 13.24], [-13.0, 4.66, 13.24], [-12.38, 0.93, 13.24], [-14.98, 4.66, 13.24], [-15.6, 3.73, 14.86], [-13.0, 1.87, 14.86], [-12.38, 3.73, 14.86], [-14.98, 1.87, 14.86], [-15.6, 0.93, 16.48], [-13.0, 4.66, 16.48], [-12.38, 0.93, 16.48], [-14.98, 4.66, 16.48], [-15.6, 3.73, 18.09], [-13.0, 1.87, 18.09], [-12.38, 3.73, 18.09], [-14.98, 1.87, 18.09], [-15.6, 0.93, 19.71], [-13.0, 4.66, 19.71], [-12.38, 0.93, 19.71], [-14.98, 4.66, 19.71], [-15.6, 3.73, 21.32], [-13.0, 1.87, 21.32], [-12.38, 3.73, 21.32], [-14.98, 1.87, 21.32], [-0.02, 0.94, 22.92], [-12.99, 4.67, 22.92], [-12.38, 0.94, 22.95], [-14.97, 4.68, 22.96], [0.01, 3.76, 24.56], [-13.06, 1.93, 24.48], [-12.38, 3.78, 24.61], [-15.03, 1.87, 24.58], [-0.06, 0.91, 26.16], [-13.0, 4.79, 26.13], [-12.41, 1.07, 26.15], [-14.99, 4.65, 26.3], [-0.17, 3.43, 27.65], [-12.85, 2.32, 27.57], [-12.51, 4.19, 28.01], [-14.77, 1.78, 27.75], [-0.42, 2.81, 39.02], [-14.08, 4.15, 39.26], [-14.08, 1.46, 39.27], [-14.08, 5.6, 37.24], [-0.43, 1.41, 37.2], [-0.43, 4.2, 37.21], [-0.42, 2.81, 35.19], [-14.08, 4.24, 35.2], [-14.08, 1.37, 35.2], [-14.06, 5.6, 33.21], [-0.43, 1.37, 33.22], [-0.41, 4.16, 33.16], [-0.52, 2.63, 31.21], [-14.2, 4.15, 31.14], [-14.05, 1.46, 31.14], [-14.06, 5.62, 29.18], [-0.47, 0.43, 30.33], [-0.2, 4.04, 29.24], [-4.32, 2.81, 39.02], [-2.38, 4.15, 39.26], [-2.37, 1.46, 39.27], [-2.38, 5.6, 37.24], [-4.33, 1.41, 37.2], [-4.33, 4.2, 37.21], [-4.32, 2.81, 35.19], [-2.38, 4.24, 35.2], [-2.38, 1.37, 35.2], [-2.38, 5.56, 33.28], [-4.32, 1.42, 33.21], [-4.34, 4.11, 33.14], [-4.33, 2.69, 31.21], [-2.37, 4.1, 31.33], [-2.43, 1.27, 31.28], [-2.46, 5.23, 29.28], [-4.42, 0.03, 30.85], [-4.49, 3.94, 29.07], [-8.22, 2.81, 39.02], [-6.28, 4.15, 39.26], [-6.27, 1.46, 39.27], [-6.28, 5.6, 37.24], [-8.23, 1.41, 37.2], [-8.23, 4.2, 37.21], [-8.22, 2.81, 35.19], [-6.28, 4.24, 35.2], [-6.28, 1.37, 35.2], [-6.27, 5.61, 33.2], [-8.21, 1.45, 33.17], [-8.23, 4.23, 33.23], [-8.31, 2.97, 31.22], [-6.27, 4.17, 31.13], [-6.39, 1.44, 31.13], [-6.26, 5.56, 29.16], [-8.0, 1.54, 29.26], [-8.32, 4.87, 29.87], [-12.12, 2.81, 39.02], [-10.18, 4.15, 39.26], [-10.17, 1.46, 39.27], [-10.18, 5.6, 37.24], [-12.13, 1.41, 37.2], [-12.13, 4.2, 37.21], [-12.13, 2.81, 35.19], [-10.18, 4.24, 35.2], [-10.18, 1.37, 35.2], [-10.16, 0.05, 33.28], [-12.14, 1.5, 33.14], [-12.12, 4.2, 33.21], [-12.12, 2.95, 31.2], [-10.21, 4.36, 31.28], [-10.19, 1.51, 31.33], [-10.24, 0.37, 29.29], [-12.31, 1.65, 29.08], [-12.24, 5.5, 30.82]], "largest_force_eV_per_A": 0.044}, "notes_on_the_results": {"warnings": ["The Fermi level has reached r²SCAN's own conduction band, whose carriers hold it back, so the barriers are less sure. The edges are read just behind the relaxed atoms.", "A negative barrier's size isn't reliable, since the edges were corrected after the charge had settled, and the k-mesh misses the band's extremum. It means that there is little or no barrier, and that the other is about the gap.", "The joined cell has rearranged, moving an atom of H in LaH₂ by 2.2 Å, and another search could end elsewhere."]}, "run_times": ["structure search with the learned potential PET-MAD and D3 (240 atoms): 677 s on 16 vCPUs (AMD EPYC).", "r²SCAN+rVV10 potentials and edges of a bulk crystal in our DFT code (4 atoms): 4 s on 16 vCPUs (AMD EPYC).", "HSE06 band edges of a bulk crystal in our DFT code (4 atoms): 13 s on 16 vCPUs (Intel Xeon).", "r²SCAN+rVV10 relaxation of a slab in our DFT code, 3 runs (72 to 240 atoms): 99 to 938 s each on 16 vCPUs (AMD EPYC, Intel Xeon).", "r²SCAN+rVV10 single point of a slab in our DFT code (240 atoms): 281 s on 60 vCPUs (Intel Xeon).", "r²SCAN+rVV10 single point of a slab in our DFT code, 2 runs (72 to 168 atoms): 61 to 324 s each on 16 vCPUs (Intel Xeon)."]}